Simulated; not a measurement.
{"capacitor": "A film of polar (Pca2₁) Hf₀.₅Zr₀.₅O₂ (001), 8 cation planes thick, at the polar bulk's lattice, between Pt(110) electrodes, polarised upwards, with one O moved from the film's outermost layer into the electrode at the bottom face", "model": "It's a periodic stack at 0 K, which starts as one domain with abrupt, coherent interfaces, though the search may move their outermost anions. One slab of the electrode joins the film's top to the next image's bottom, which shorts the capacitor. The cell's area is 79.2 Å², each plane has 6 of the film's cations, and the electrodes are strained onto it. The alloy is one ordered arrangement, with the same composition in every layer, so its gap can differ from a random alloy's. Unless a change is named, the film starts stoichiometric, with each face ending in half of a plane of O, one for each outermost cation. Polarisation is counted from the cubic fluorite's, with every O kept between its two planes of cations.", "method": "Plane-wave PAW DFT in VASP 6.6.1 at 520 eV, with 2 irreducible k-points, Gaussian smearing of 0.15 eV and no spin. For each face the learned potential PET-MAD proposed structures, from a basin-hopping search of the registry and the outermost atoms' places, at one orientation of the electrode. Where it found several low ones, they were ranked by three DFT steps each, in a film of 6 cation planes whose middle was held as in the bulk. The whole stack's atoms and its third cell vector were then relaxed in r²SCAN+rVV10, with PET-MAD proposing the steps. Every other method is a single point on that structure. In that relaxed stack PET-MAD tried 18 anions to take and 24 places for the atom. After three DFT steps its best starts had 0.00 eV, 0.24 eV, 0.60 eV, 0.55 eV, 0.70 eV and 0.70 eV over the one that was relaxed in r²SCAN+rVV10, as a neutral cell. The defect repeats every 79 Å² (1.3×10¹⁴ cm⁻²), with its nearest image 5.2 Å away. A defect can trade electrons with the electrodes, and a charged one is then a sheet of charge, which can cost more than a dilute one would. No atom enters or leaves the cell. Where atoms took each other's sites, the defect is given where it ended. The emptied site is carried with the cation planes beside it. The bands' shifts are those of the electrostatic potential at the cations. A barrier is the distance from the Fermi level to the film's band edge, extrapolated to its outermost cations along the straight line of the electrostatic potential at its middle's atoms, whose slope is the field. In a polar (001) fluorite that line is fitted with a tail from each face, which falls to 31% a plane, so its field is the one that the middle would have without the faces' distortions. r²SCAN+rVV10's edges are those of a crystal that repeats the film's middle, on a Γ-centred mesh and without spin–orbit coupling. A layer's offset is null where it lacks a fifth or more of the bulk's anions. The outermost layer has the O on both sides of the outermost cations.", "known_errors": "Against measurements of which electrode takes more oxygen from Hf₀.₅Zr₀.₅O₂, three of four pairs are in the right order, which just misses our mark. TiN rightly comes before RuO₂, Mo and Pt, but W wrongly comes after Pt, by 0.3 eV (9%). Faces of nearly the same energy can have very different barriers, and the search can miss a lower one. Between HfO₂, Hf₀.₅Zr₀.₅O₂ and ZrO₂ on one electrode, beyond the usual shift between those films, 30% of the barriers differed by over 0.25 eV (14% of their mean), and the worst by 2.5 eV, which can reverse the change on switching. So such a difference may come from the face that was found, and not from the film or electrode.", "numerical_checks": "The relaxation took 5 DFT points, and left a largest force of 0.026 eV/Å. A single point with spin ended with no moment over 0.05 µB.", "doubts": ["The electrode is strained by up to 5.7%.", "Some of these results are doubtful; see the notes after them."], "the_film's_bulk": {"lattice": "stress-free", "atoms_in_its_cell": 12, "that_cell's_r²SCAN+rVV10_edges_A": [5.245, 5.035, 5.057], "angles_deg": [90.0, 90.0, 90.0], "gaps_eV": {"r²SCAN+rVV10": 4.59, "PBEsol": 4.03, "LDA": 3.97, "RPBE": 4.14, "TASK": 5.33, "HSE06": 5.75}, "the_polar_phase's_r²SCAN+rVV10_polarisation_across_the_film_uC_per_cm2": 54.7, "its_PBEsol_optical_permittivity": 5.22}, "the_electrodes": {"crystal": "fcc Pt", "face": "Pt(110)", "r²SCAN+rVV10_bulk_a_b_c_A": [3.935, 3.935, 3.935], "principal_strains_to_fit_the_film_percent": [-4.0, -5.7], "atomic_planes": 7, "atoms_in_its_first_plane": {"Pt": 8}}, "energy_to_make_it_eV": {"r²SCAN+rVV10": 2.21, "PBEsol": 2.52, "LDA": 2.47, "RPBE": 2.47, "the_methods_agree_in_sign": "yes", "PBEsol_on_a_finer_k-mesh": 2.54}, "without_the_defect": {"outcome": "It stays polar, with 114% of the bulk's polarisation across its middle.", "r²SCAN+rVV10_barriers_at_the_bottom_and_top_eV": {"for_electrons": [2.48, 3.3], "for_holes": [2.13, 1.31]}, "r²SCAN+rVV10_upward_field_MV_per_cm": 4.7}, "r²SCAN+rVV10_surroundings": {"the_emptied_site": {"height_above_the_bottom_cation_plane_A": -1.21, "its_nearest_atoms_before_A": "Pt 2.00; Zr 2.05; Hf 2.11; O 2.49; O 2.63; O 2.64; O 2.90", "and_after_A": "Pt 1.41; Pt 2.09; Zr 2.14; Hf 2.21; O 2.30; O 2.32; O 2.94; O 2.95"}, "the_moved_or_added_atom": {"height_above_the_bottom_cation_plane_A": -3.81, "its_nearest_atoms_A": "Pt 1.96; Pt 2.03; Pt 2.22; Pt 2.57", "Bader_charge_e": -0.76, "depth_past_the_electrode's_first_plane_of_metal_A": 1.14}, "electrons_that_the_electrode's_own_atoms_gain_at_the_bottom_and_top_by_Bader": [0.22, -0.02], "how_those_atoms_are_counted": "Some like atoms of neighbouring planes overlap in height. ", "cation_planes_from_the_bottom": {"height_A": [0.0, 2.51, 5.04, 7.56, 10.09, 12.6, 15.09, 17.48], "cations'_offset_above_their_layer's_anions_A": [null, 0.31, 0.32, 0.33, 0.33, 0.34, 0.36, null], "that_offset_in_the_bulk_A": [0.29, 0.29, 0.29, 0.29, 0.29, 0.29, 0.29, 0.29], "states_at_the_Fermi_level_per_eV_and_cation": [0.035, 0.0024, 0.00018, 1.3e-05, 2.2e-05, 0.00028, 0.0031, 0.04], "cations'_mean_Bader_charge_e": [2.57, 2.67, 2.67, 2.67, 2.67, 2.67, 2.67, 2.51], "that_offset_without_the_defect_A": [null, 0.32, 0.33, 0.33, 0.33, 0.34, 0.36, null], "the_defect's_shift_of_the_bands_against_the_Fermi_level_eV": [-0.1, -0.04, -0.04, -0.03, -0.03, -0.02, -0.02, -0.01]}}, "r²SCAN+rVV10_structure": {"formula": "O96Hf24Zr24Pt56", "cell_A": [[5.245, 0.0, 0.0], [0.005, 15.105, 0.0], [-1.583, 6.974, 31.711]], "only_these_atoms_are_printed": "those within 4.5 Å of the defect", "the_emptied_site_x_y_z_A": [3.87, 3.63, -1.21], "atoms_x_y_z_A": "Pt 2.35 2.37 -7.24; Pt 4.97 2.36 -7.21; Pt 3.80 4.24 -5.71; Pt 1.16 4.20 -5.70; Pt 0.94 0.53 -5.70; Pt 3.58 0.63 -5.67; Pt 5.08 6.26 -4.57; Pt 4.91 13.82 -4.24; Pt 2.30 13.83 -4.22; Pt 2.66 2.63 -4.04; O 0.88 1.68 -3.81; Pt 1.38 4.78 -2.73; Pt 3.45 0.48 -2.51; Pt 0.90 0.25 -2.48; Pt 3.93 5.38 -2.33; Pt 4.48 2.84 -2.21; O 1.00 13.66 -1.26; O 0.94 3.45 -1.22; Zr 2.52 2.43 -0.06; Zr 2.59 7.67 -0.05; Hf 5.19 4.91 0.03; Hf 5.10 14.83 0.05; O 3.45 5.89 0.65; O 0.81 1.44 0.66; O 0.86 6.53 0.68; O 3.41 0.80 0.69; O 4.10 3.44 1.07; O 1.50 3.85 1.18; Hf 0.24 2.49 2.46; Zr 2.87 4.88 2.47"}, "notes_on_the_results": {"doubts": ["In the capacitor that it's compared with, the top electrode's plane 1, counted from the film, rearranged, with atoms 0.5 Å (rms) from its crystal's sites.", "Atoms near the defect ended up to 2.2 Å from their sites, so the energy includes their moving, and it may be spread over several sites."]}, "run_times": ["r²SCAN+rVV10 relaxation of the film's bulk crystal in VASP (12 atoms): 974 s on 32 vCPUs (AMD EPYC).", "r²SCAN+rVV10, PBEsol, LDA, RPBE, TASK band edges of the film's bulk crystal in VASP (12 atoms): 110 s on 32 vCPUs (AMD EPYC).", "HSE06 band edges of the film's bulk crystal in VASP (12 atoms): 2,856 s on 32 vCPUs (AMD EPYC).", "r²SCAN+rVV10 Berry phases and PBEsol optical permittivity of the film's bulk crystal in VASP (12 atoms): 1,084 s on 32 vCPUs (AMD EPYC).", "r²SCAN+rVV10 relaxation of an electrode's bulk crystal in VASP (4 atoms): 309 s on 16 vCPUs (AMD EPYC).", "search for an interface's structure with the learned potential PET-MAD, 2 runs (128 atoms): 662 to 749 s each on 32 vCPUs (Intel Xeon).", "first relaxation of a capacitor with the learned potential PET-MAD, 8 runs (164 to 200 atoms): 19 to 33 s each on 8 vCPUs (AMD EPYC, Intel Xeon).", "r²SCAN+rVV10 relaxation of a capacitor in VASP, with steps from PET-MAD, 16 runs (164 to 200 atoms): 1,766 to 6,048 s each on 32 vCPUs (AMD EPYC, Intel Xeon).", "search for a defect's site with the learned potential PET-MAD, 3 runs (200 atoms): 428 to 495 s each on 32 vCPUs (AMD EPYC, Intel Xeon).", "r²SCAN+rVV10 single point of a capacitor in VASP, with Bader charges by critic2, 2 runs (200 atoms): 1,919 to 2,081 s each on 32 vCPUs (AMD EPYC).", "PBEsol, LDA, RPBE single points of a capacitor in VASP, 2 runs (200 atoms): 1,834 to 2,192 s each on 32 vCPUs (AMD EPYC).", "PBEsol single point of a capacitor in VASP, 2 runs (200 atoms): 3,013 to 3,168 s each on 32 vCPUs (AMD EPYC).", "r²SCAN+rVV10 single point of a capacitor with spin in VASP, 2 runs (200 atoms): 2,983 to 3,568 s each on 32 vCPUs (AMD EPYC).", "TASK single point of a capacitor in VASP (200 atoms): 1,978 s on 32 vCPUs (AMD EPYC).", "r²SCAN+rVV10 band edges and Berry phase of a crystal that repeats the film's middle in VASP (12 atoms): 82 s on 32 vCPUs (Intel Xeon)."]}